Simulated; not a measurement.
{"formula": "La2Ni4In3", "space_group": "Cmce", "property": "orbital make-up of the electronic states", "method": {"name": "r²SCAN, with Löwdin's projections of the states", "program": "our DFT code", "known_error": "In our tests on 61 crystals, our DFT code and VASP agreed within 0.05 eV on a centre and 1 point on a share nine times in ten, but another choice of orbitals often changes a share by 10 to 60% of itself, and typically moves a centre by 0.1 eV, or by 0.3 for an early metal's d and 0.7 for a metal's p."}, "notes": ["Our DFT code projects the states on free atoms' orbitals, made orthogonal by Löwdin's method, and our own script averages over energy, so counts and shares are approximate.", "A shell's centre is the mean energy of the middle 80% of its filled states, over all its element's atoms, and its marks are the means around their 10% and 90% points. Its count includes its share of the bonds, so a formally empty shell has one too.", "Energies are from the Fermi level, and states are counted down to −12 eV, or −17 for La 5d, In 5s and In 5p. A shell may have gaps between its marks, so its centre is a mean and needn't be a level. Weight in a distant band can pull a mark far out, and the centre too.", "Densities of states are of both spins, and are converged to about 5%, except beside narrow peaks and in dips. Those at the Fermi level are averaged over about 0.1 eV, so beside a steep edge they take in its tail.", "The rest of the states lies in shells that aren't named, such as most elements' outer s, or in no orbital, as between the atoms. Most metals' empty p shells aren't projected on, so their neighbours' counts and shares take in part of that weight.", "The d shell of La is wide enough to take in part of the neighbours' states, so its weight in the filled states and at the Fermi level can be too high.", "The f shell of La is empty in the free atom, so its count is mixed in from other states, and its weight in the filled states and at the Fermi level depends much on the projection.", "These states are calculated without spin–orbit coupling, which would split In 5p."], "structure": {"cell": {"a": 6.187, "b": 16.948, "c": 6.607}, "sites": [["La", "8f", 0, 0.1028, 0.4325], ["Ni", "8e", 0.25, 0.4176, 0.25], ["Ni", "8f", 0, 0.1592, 0.0015], ["In", "4a", 0, 0, 0], ["In", "8e", 0.25, 0.2589, 0.25]], "relaxed_in": "r²SCAN", "starting_structure": "a guess, made by putting other elements into a known structure and scaling its cell"}, "values": {"filled_shells": {"La 5d": {"electrons_per_atom": 2.4, "centre_eV": -2.56, "lower_mark_eV": -5.8, "upper_mark_eV": -0.5}, "La 4f": {"electrons_per_atom": 0.2, "centre_eV": -1.69, "lower_mark_eV": -3.2, "upper_mark_eV": -0.4}, "Ni 3d": {"electrons_per_atom": 8.9, "centre_eV": -1.81, "lower_mark_eV": -2.8, "upper_mark_eV": -0.9}, "In 5s": {"electrons_per_atom": 1.1, "centre_eV": -6.01, "lower_mark_eV": -7.9, "upper_mark_eV": -2.6}, "In 5p": {"electrons_per_atom": 2.3, "centre_eV": -2.7, "lower_mark_eV": -6.0, "upper_mark_eV": -0.5}}, "states_at_the_fermi_level_per_eV_per_atom": 0.63, "mean_states_per_eV_per_atom_in_ranges_from_the_fermi_level": {"−1.5 to 0 eV": 1.27, "−0.3 to 0 eV": 0.67, "0 to 0.3 eV": 0.58, "0 to 1.5 eV": 0.52}, "shares_at_the_fermi_level_percent": {"Ni 3d": 40, "In 5p": 26, "La 5d": 20, "La 4f": 2, "In 5s": 2, "the rest": 9}, "states_at_the_fermi_level_per_eV_per_atom_of_its_element": {"La 5d": 0.58, "La 4f": 0.069, "Ni 3d": 0.57, "In 5s": 0.04, "In 5p": 0.5}}, "ground_state": {"method": "r²SCAN", "program": "our DFT code", "energy_above_hull_meV_per_atom": 65, "magnetic_order": "none"}, "notes_on_the_results": {"notes": ["Within 1.5 eV of the Fermi level the density of states, per eV and atom and averaged over about 0.1 eV, is highest (2.78) at −1.35 eV. It stays above half of that from −2.73 to −1.07 eV, which reaches beyond those 1.5 eV. Within 1.5 eV of the Fermi level it is lowest (0.44) at +0.45 eV."]}, "run_times": {"this_property": ["Our DFT code, r²SCAN single point with density of states (18 atoms, 6×6×6 k-mesh, 1,440-point k-mesh for the density of states): 2.4 min on 16 vCPUs (Intel Xeon)."]}}